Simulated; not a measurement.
{"material": "Pnma NaMgF₃(010) on F-43m ZnSe(110)", "family": "junctions of semiconductors and insulators", "design": {"substrate": "ZnSe", "film": "NaMgF3", "fit": 1}, "method": "One abrupt interface between two stoichiometric slabs in vacuum, at 0 K, with the film strained to the substrate. Indices are on the axes of each space group's standard setting. Each crystal was relaxed beforehand in r²SCAN+rVV10 in VASP. The learned potential PET-MAD ranked its faces and endings, and with D3 chose the arrangement, and but for magnetic metals and some other magnets set the film's thinning and inner displacements and each slab's far face, which DFT holds as they are. r²SCAN+rVV10 in our DFT code (PAW, 480 eV, dipole correction) relaxed up to 6 Å on each side of the interface, and the same atoms of each slab alone, for up to three pairs of endings. The values are those of the pair with the highest work of separation less the cost of its two cuts, which is the potential's less what the bare slabs gain in DFT. Band edges are those of the unstrained bulk crystals in HSE06, plus any spin–orbit shift from r²SCAN in VASP, lined up by the atoms' potentials in each slab's middle, and followed to the interface along any field there.", "check_against_measurements": {"summary": "The valence offsets were compared with published measurements on 103 pairs, whatever face was measured, and the conduction offsets on 40, many of them derived from measured gaps. They were 0.91 and 0.93 eV off (root mean square). Half of the valence offsets were within 0.38 eV, but 19 missed by over 1 eV, and the worst by 3.9 eV. Sorted afterwards, those with a face that is said to be made neutral by a partly filled plane, or with a warning of a field, did no better than predicting no change, and those with a gap of over 6 eV were about 1.2 eV off. The work and the dipole are unchecked. About a fifth of the library was added after this comparison: most of its magnets, ordered alloys and semimetals, every crystal of over 24 atoms, and those with Pr, Nd or a noble gas.", "properties": {"valence offset": {"bar": "missed, with a mean error in a change of 0.92 eV, against a bar of 0.35 and 1.76 for predicting no change", "least_change_taken_as_resolved": "0.95 eV"}, "conduction offset": {"bar": "missed, with a mean error in a change of 0.70 eV, against a bar of 0.35 and 1.42 for predicting no change", "least_change_taken_as_resolved": "0.95 eV"}}}, "known_limit": "Our DFT code often warns that a k-mesh, which is shifted off Γ, lacks the crystal's symmetry. For 107 bulk crystals with that warning, the HSE06 gaps were within 0.1 eV of VASP's. Its effect on the slabs is untested.", "warnings": ["Nothing tests how far the two crystals would react in time, or whether this interface could be grown. Other faces, endings or oxygen contents can give very different values."], "caution": "Some of these results are doubtful; see the notes after them.", "substrate": {"formula": "ZnSe", "space_group": "F-43m", "lattice_lengths_A": [5.645, 5.645, 5.645], "face": "(110)", "cells_in_the_ending": 1, "outer_planes_before_relaxing": "ZnSe, ZnSe at 2.0 Å", "on_the_relaxed_bare_face": "each element's outermost atom lies at a depth of 0.0 Å for Se and 0.6 Å for Zn", "hse06_gap_eV": 2.34, "r2scan_rvv10_gap_without_spin_orbit_coupling_eV": 1.87, "spin_orbit_coupling_included": true, "bare_ionisation_energy_eV": 6.18, "bare_electron_affinity_eV": 3.84}, "film": {"formula": "NaMgF3", "space_group": "Pnma", "lattice_lengths_A": [5.442, 7.553, 5.269], "face": "(010)", "cells_in_the_ending": 1, "outer_planes_before_relaxing": "F₂, Mg₂ at 0.4 Å, F₂ at 0.8 Å, Na₂F₂ at 2.3 Å", "on_the_relaxed_bare_face": "each element's outermost atom lies at a depth of 0.0 Å for F, 0.4 Å for Mg and 2.2 Å for Na", "note": "The lattice lengths are the unstrained crystal's, and the bare levels the strained film's.", "hse06_gap_eV": 9.61, "r2scan_rvv10_gap_without_spin_orbit_coupling_eV": 8.16, "spin_orbit_coupling_included": false, "bare_ionisation_energy_eV": 9.77, "bare_electron_affinity_eV": 0.16}, "fit": "3 cells of NaMgF₃(010) on 4 of ZnSe(110), with [100] along [001], in 90.1 Å² and 230 atoms; the film is strained by +3.7% and +1.0% in the plane and −1.2% along its normal", "values": {"valence_offset_eV": -4.45, "conduction_offset_eV": 2.82, "work_of_separation_J_per_m2": 0.3, "shortest_distance_across_A": 1.96, "interface_dipole_eV": -0.85, "alignment": "straddling (type I), with the lower conduction edge in ZnSe and the higher valence edge in ZnSe"}, "standard_errors": {}, "definitions": {"valence_offset_eV": "The film's valence edge less the substrate's.", "conduction_offset_eV": "The film's conduction edge less the substrate's.", "work_of_separation_J_per_m2": "The energy to part the interface into two relaxed slabs, with the film still strained.", "shortest_distance_across_A": "The shortest distance between an atom of the substrate and one of the film.", "interface_dipole_eV": "How far joining raises the film's levels against the substrate's, from where a common vacuum level puts them."}, "search": ["the learned potential PET-MAD, with D3's dispersion, relaxed 32 placings of 2 pairs of endings, and has a work of separation of 0.36 J/m² for this one", "ZnSe ends, before relaxing and in one cell of its face, in ZnSe, ZnSe at 2.0 Å", "NaMgF₃ ends, before relaxing and in one cell of its face, in F₂, Mg₂ at 0.4 Å, F₂ at 0.8 Å, Na₂F₂ at 2.3 Å"], "other_endings": ["in the same DFT with NaMgF₃ ending in Na₂F₂, F₂ at 1.5 Å, Mg₂ at 1.9 Å, F₂ at 2.3 Å, which ranks 0.10 J/m² behind: valence offset −3.85 eV, conduction offset +3.42 eV, dipole −0.64 eV and work of separation 0.19 J/m², with a bare ionisation energy of 9.39 eV for NaMgF₃ and F–Zn nearest across (its joined cell's furthest atom, of Zn, moved 0.77 Å)"], "bonding": "shortest distance across 1.96 Å (F–Zn, the film's atom first); contacts within 1.17 times their covalent radii and 0.7 Å of both atoms' shortest: F–Zn 1.1 per nm² at 1.96 Å, Mg–Se 2.2 per nm² at 2.74–2.83 Å", "structure": {"cell_A": [[0.0, 5.645, 0.0], [-15.966, 0.0, 0.0], [0.0, 0.0, 51.2]], "symbols": "Zn Se Zn Se Zn Se Zn Se Zn Se Zn Se Zn Se Zn Se Zn Se Zn Se Zn Se Zn Se Zn Se Zn Se Zn Se Zn Se Zn Se Zn Se Zn Se Zn Se Zn Se Zn Se Zn Se Zn Se Zn Se Zn Se Zn Se Zn Se Zn Se Zn Se Zn Se Zn Se Zn Se Zn Se Zn Se Zn Se Zn Se Zn Se Zn Se Zn Se Na Na F F F F Mg Mg F F Na Na F F F F Mg Mg F F Na Na F F F F Mg Mg F F Na Na F F F F Mg Mg F F Na Na F F F F Mg Mg F F Na Na F F F F Mg Mg F F Na Na F F F F Mg Mg F F Na Na F F F F Mg Mg F F Na Na F F F F Mg Mg F F Na Na F F F F Mg Mg F F Na Na F F F F Mg Mg F F Na Na F F F F Mg Mg F F Na Na F F F F Mg Mg F F Na Na F F F F Mg Mg F F Na Na F F F F Mg Mg F F", "substrate_atoms": 80, "positions_from_the_learned_potential_A": [[-9.98, 3.24, 7.34], [-7.99, 4.36, 6.71], [-11.97, 5.63, 8.78], [-9.98, 1.41, 8.88], [-9.98, 2.83, 10.87], [-11.97, 4.25, 10.83], [-11.97, 0.0, 12.84], [-9.98, 1.41, 12.84], [-9.98, 2.82, 14.84], [-11.97, 4.23, 14.84], [-11.97, 0.0, 16.84], [-9.98, 1.41, 16.84], [-9.98, 2.82, 18.83], [-11.97, 4.23, 18.83], [-11.96, 5.61, 20.87], [-10.0, 1.44, 20.88], [-10.01, 2.78, 22.97], [-11.99, 4.25, 22.93], [-12.06, 0.23, 24.78], [-9.97, 1.44, 25.01], [-5.99, 3.24, 7.34], [-3.99, 4.36, 6.71], [-7.98, 5.63, 8.78], [-5.99, 1.41, 8.88], [-5.99, 2.83, 10.87], [-7.98, 4.25, 10.83], [-7.98, 0.0, 12.84], [-5.99, 1.41, 12.84], [-5.99, 2.82, 14.84], [-7.98, 4.23, 14.84], [-7.98, 0.0, 16.84], [-5.99, 1.41, 16.84], [-5.99, 2.82, 18.83], [-7.98, 4.23, 18.83], [-8.02, 5.64, 20.84], [-6.02, 1.43, 20.85], [-6.06, 2.85, 22.86], [-8.03, 4.24, 22.84], [-7.95, 0.12, 24.75], [-5.93, 1.48, 24.87], [-2.0, 3.24, 7.34], [-0.0, 4.36, 6.71], [-3.99, 5.63, 8.78], [-2.0, 1.41, 8.88], [-1.99, 2.83, 10.87], [-3.99, 4.25, 10.83], [-3.99, 0.0, 12.84], [-2.0, 1.41, 12.84], [-2.0, 2.82, 14.84], [-3.99, 4.23, 14.84], [-3.99, 0.0, 16.84], [-2.0, 1.41, 16.84], [-2.0, 2.82, 18.83], [-3.99, 4.23, 18.83], [-4.03, 0.03, 20.77], [-2.0, 1.4, 20.79], [-2.0, 2.83, 22.76], [-4.02, 4.2, 22.71], [-3.98, 0.39, 24.2], [-2.03, 1.56, 24.79], [-13.97, 3.24, 7.34], [-11.98, 4.36, 6.71], [-15.96, 5.63, 8.78], [-13.97, 1.41, 8.88], [-13.97, 2.83, 10.87], [-15.97, 4.25, 10.83], [0.0, 0.0, 12.84], [-13.97, 1.41, 12.84], [-13.97, 2.82, 14.84], [0.0, 4.23, 14.84], [0.0, 0.0, 16.84], [-13.97, 1.41, 16.84], [-13.97, 2.82, 18.83], [0.0, 4.23, 18.83], [-15.94, 0.03, 20.77], [-13.94, 1.42, 20.84], [-13.94, 2.79, 22.88], [-15.96, 4.2, 22.72], [-0.06, 0.39, 24.21], [-14.1, 1.53, 24.92], [-5.61, 4.4, 44.3], [-2.79, 1.58, 44.3], [-5.99, 0.98, 44.49], [-7.74, 3.8, 44.49], [-3.93, 0.05, 43.0], [-4.48, 2.87, 43.0], [-2.88, 4.03, 42.63], [-5.52, 1.2, 42.63], [-7.13, 2.35, 42.23], [-6.6, 5.17, 42.23], [-5.62, 3.69, 40.72], [-8.11, 0.86, 40.72], [-5.01, 1.38, 40.75], [-3.4, 4.2, 40.74], [-6.61, 5.18, 39.25], [-7.12, 2.36, 39.24], [-5.53, 1.19, 38.87], [-2.87, 4.02, 38.87], [-4.45, 2.85, 38.49], [-3.95, 0.03, 38.49], [-5.45, 4.33, 37.0], [-2.95, 1.51, 37.0], [-6.06, 1.0, 37.0], [-7.66, 3.83, 37.0], [-3.95, 0.03, 35.51], [-4.45, 2.85, 35.51], [-2.87, 4.01, 35.14], [-5.53, 1.19, 35.13], [-7.12, 2.35, 34.76], [-6.61, 5.18, 34.75], [-5.61, 3.69, 33.27], [-8.11, 0.87, 33.27], [-5.0, 1.38, 33.27], [-3.4, 4.2, 33.27], [-6.61, 5.21, 31.76], [-7.08, 2.37, 31.69], [-5.5, 1.2, 31.38], [-2.85, 4.05, 31.43], [-4.41, 2.85, 30.99], [-3.93, 0.06, 31.04], [-5.36, 4.35, 29.55], [-2.87, 1.55, 29.55], [-5.9, 0.95, 29.45], [-7.62, 4.08, 29.47], [-4.15, 5.61, 27.64], [-4.34, 2.93, 27.94], [-2.78, 4.12, 27.68], [-5.47, 1.44, 27.58], [-7.22, 2.21, 27.59], [-7.5, 4.69, 26.3], [-10.93, 4.4, 44.3], [-8.11, 1.58, 44.3], [-11.31, 0.98, 44.49], [-13.06, 3.8, 44.49], [-9.25, 0.05, 43.0], [-9.8, 2.87, 43.0], [-8.2, 4.03, 42.63], [-10.84, 1.2, 42.63], [-12.45, 2.35, 42.23], [-11.92, 5.17, 42.23], [-10.94, 3.69, 40.72], [-13.43, 0.86, 40.72], [-10.33, 1.38, 40.75], [-8.72, 4.2, 40.74], [-11.93, 5.18, 39.25], [-12.44, 2.36, 39.24], [-10.85, 1.19, 38.87], [-8.19, 4.02, 38.87], [-9.78, 2.85, 38.49], [-9.27, 0.03, 38.49], [-10.77, 4.33, 37.0], [-8.27, 1.51, 37.0], [-11.38, 1.0, 37.0], [-12.98, 3.83, 37.0], [-9.27, 0.03, 35.51], [-9.78, 2.85, 35.51], [-8.19, 4.01, 35.14], [-10.85, 1.19, 35.13], [-12.44, 2.35, 34.76], [-11.93, 5.18, 34.75], [-10.93, 3.69, 33.27], [-13.43, 0.87, 33.27], [-10.32, 1.38, 33.27], [-8.72, 4.2, 33.27], [-11.93, 5.17, 31.81], [-12.42, 2.37, 31.73], [-10.86, 1.16, 31.38], [-8.18, 4.0, 31.38], [-9.72, 2.79, 31.01], [-9.3, 5.62, 31.02], [-10.79, 4.22, 29.62], [-8.24, 1.25, 29.46], [-11.48, 0.87, 29.51], [-13.01, 3.94, 29.5], [-9.56, 5.38, 27.99], [-9.77, 2.6, 28.22], [-8.37, 3.8, 27.71], [-10.94, 1.14, 27.65], [-12.35, 2.43, 27.39], [-12.13, 5.24, 26.8], [-0.29, 4.4, 44.3], [-13.44, 1.58, 44.3], [-0.67, 0.98, 44.49], [-2.41, 3.8, 44.49], [-14.57, 0.05, 43.0], [-15.12, 2.87, 43.0], [-13.53, 4.03, 42.63], [-0.2, 1.2, 42.63], [-1.8, 2.35, 42.23], [-1.28, 5.17, 42.23], [-0.3, 3.69, 40.72], [-2.78, 0.86, 40.72], [-15.65, 1.38, 40.75], [-14.04, 4.2, 40.74], [-1.28, 5.18, 39.25], [-1.79, 2.36, 39.24], [-0.21, 1.19, 38.87], [-13.51, 4.02, 38.87], [-15.1, 2.85, 38.49], [-14.59, 0.03, 38.49], [-0.12, 4.33, 37.0], [-13.6, 1.51, 37.0], [-0.74, 1.0, 37.0], [-2.34, 3.83, 37.0], [-14.59, 0.03, 35.51], [-15.1, 2.85, 35.51], [-13.51, 4.01, 35.14], [-0.21, 1.19, 35.13], [-1.79, 2.35, 34.76], [-1.28, 5.18, 34.75], [-0.29, 3.69, 33.27], [-2.79, 0.87, 33.27], [-15.64, 1.38, 33.27], [-14.04, 4.2, 33.27], [-1.29, 5.21, 31.85], [-1.77, 2.39, 31.7], [-0.18, 1.18, 31.41], [-13.52, 4.02, 31.4], [-15.08, 2.84, 30.98], [-14.57, 0.03, 31.03], [-0.11, 4.25, 29.39], [-13.64, 1.49, 29.48], [-0.66, 0.94, 29.55], [-2.42, 4.12, 29.55], [-14.68, 5.55, 27.88], [-14.98, 2.74, 27.96], [-13.47, 3.99, 27.63], [-0.24, 1.22, 27.68], [-1.7, 2.51, 27.65], [-1.34, 5.3, 27.21]], "relaxed_positions_A": [[-9.98, 3.24, 7.34], [-7.99, 4.36, 6.71], [-11.97, 5.63, 8.78], [-9.98, 1.41, 8.88], [-9.98, 2.83, 10.87], [-11.97, 4.25, 10.83], [-11.97, 0.0, 12.84], [-9.98, 1.41, 12.84], [-9.98, 2.82, 14.84], [-11.97, 4.23, 14.84], [-11.97, 0.0, 16.84], [-9.98, 1.41, 16.84], [-9.98, 2.82, 18.83], [-11.97, 4.23, 18.83], [-11.96, 5.61, 20.87], [-10.0, 1.44, 20.88], [-10.0, 2.78, 22.97], [-11.99, 4.24, 22.93], [-12.04, 0.23, 24.76], [-9.96, 1.45, 25.01], [-5.99, 3.24, 7.34], [-3.99, 4.36, 6.71], [-7.98, 5.63, 8.78], [-5.99, 1.41, 8.88], [-5.99, 2.83, 10.87], [-7.98, 4.25, 10.83], [-7.98, 0.0, 12.84], [-5.99, 1.41, 12.84], [-5.99, 2.82, 14.84], [-7.98, 4.23, 14.84], [-7.98, 0.0, 16.84], [-5.99, 1.41, 16.84], [-5.99, 2.82, 18.83], [-7.98, 4.23, 18.83], [-8.02, 5.64, 20.84], [-6.02, 1.43, 20.84], [-6.05, 2.86, 22.85], [-8.03, 4.25, 22.86], [-7.92, 0.14, 24.76], [-5.91, 1.51, 24.87], [-2.0, 3.24, 7.34], [-0.0, 4.36, 6.71], [-3.99, 5.63, 8.78], [-2.0, 1.41, 8.88], [-1.99, 2.83, 10.87], [-3.99, 4.25, 10.83], [-3.99, 0.0, 12.84], [-2.0, 1.41, 12.84], [-2.0, 2.82, 14.84], [-3.99, 4.23, 14.84], [-3.99, 0.0, 16.84], [-2.0, 1.41, 16.84], [-2.0, 2.82, 18.83], [-3.99, 4.23, 18.83], [-4.03, 0.04, 20.76], [-2.0, 1.4, 20.78], [-1.99, 2.83, 22.76], [-4.01, 4.2, 22.71], [-3.96, 0.38, 24.2], [-2.02, 1.56, 24.8], [-13.97, 3.24, 7.34], [-11.98, 4.36, 6.71], [-15.96, 5.63, 8.78], [-13.97, 1.41, 8.88], [-13.97, 2.83, 10.87], [-15.97, 4.25, 10.83], [0.0, 0.0, 12.84], [-13.97, 1.41, 12.84], [-13.97, 2.82, 14.84], [0.0, 4.23, 14.84], [0.0, 0.0, 16.84], [-13.97, 1.41, 16.84], [-13.97, 2.82, 18.83], [0.0, 4.23, 18.83], [-15.94, 0.03, 20.77], [-13.94, 1.42, 20.84], [-13.94, 2.78, 22.89], [-15.95, 4.2, 22.72], [-0.05, 0.38, 24.22], [-14.08, 1.53, 24.95], [-5.6, 4.41, 44.3], [-2.78, 1.59, 44.3], [-5.98, 0.99, 44.49], [-7.72, 3.81, 44.5], [-3.91, 0.06, 43.0], [-4.46, 2.88, 43.0], [-2.87, 4.04, 42.63], [-5.51, 1.21, 42.63], [-7.11, 2.36, 42.23], [-6.59, 5.18, 42.23], [-5.61, 3.7, 40.72], [-8.1, 0.87, 40.72], [-4.99, 1.39, 40.75], [-3.38, 4.21, 40.75], [-6.6, 5.19, 39.25], [-7.1, 2.37, 39.24], [-5.52, 1.2, 38.87], [-2.86, 4.03, 38.87], [-4.44, 2.86, 38.49], [-3.93, 0.04, 38.49], [-5.43, 4.34, 37.0], [-2.94, 1.52, 37.0], [-6.05, 1.01, 37.0], [-7.65, 3.84, 37.0], [-3.93, 0.04, 35.51], [-4.44, 2.86, 35.51], [-2.86, 4.02, 35.14], [-5.52, 1.2, 35.14], [-7.1, 2.36, 34.76], [-6.6, 5.19, 34.76], [-5.6, 3.7, 33.27], [-8.1, 0.88, 33.27], [-4.99, 1.39, 33.27], [-3.39, 4.21, 33.27], [-6.6, 5.21, 31.77], [-7.06, 2.38, 31.71], [-5.5, 1.21, 31.38], [-2.84, 4.06, 31.42], [-4.41, 2.87, 30.99], [-3.92, 0.07, 31.05], [-5.36, 4.35, 29.54], [-2.87, 1.54, 29.5], [-5.91, 0.95, 29.45], [-7.62, 4.09, 29.47], [-4.15, 5.61, 27.66], [-4.34, 2.91, 27.96], [-2.78, 4.12, 27.66], [-5.48, 1.42, 27.57], [-7.23, 2.2, 27.59], [-7.46, 4.74, 26.35], [-10.92, 4.41, 44.3], [-8.1, 1.59, 44.3], [-11.3, 0.99, 44.49], [-13.05, 3.81, 44.5], [-9.24, 0.06, 43.0], [-9.79, 2.88, 43.0], [-8.19, 4.04, 42.63], [-10.83, 1.21, 42.63], [-12.44, 2.36, 42.23], [-11.91, 5.18, 42.23], [-10.93, 3.7, 40.72], [-13.42, 0.87, 40.72], [-10.32, 1.39, 40.75], [-8.71, 4.21, 40.75], [-11.92, 5.19, 39.25], [-12.43, 2.37, 39.24], [-10.84, 1.2, 38.87], [-8.18, 4.03, 38.87], [-9.76, 2.86, 38.49], [-9.26, 0.04, 38.49], [-10.76, 4.34, 37.0], [-8.26, 1.52, 37.0], [-11.37, 1.01, 37.0], [-12.97, 3.84, 37.0], [-9.26, 0.04, 35.51], [-9.76, 2.86, 35.51], [-8.18, 4.02, 35.14], [-10.84, 1.2, 35.14], [-12.43, 2.36, 34.76], [-11.92, 5.19, 34.76], [-10.92, 3.7, 33.27], [-13.42, 0.88, 33.27], [-10.31, 1.39, 33.27], [-8.71, 4.21, 33.27], [-11.92, 5.17, 31.82], [-12.41, 2.38, 31.74], [-10.86, 1.17, 31.38], [-8.17, 4.01, 31.37], [-9.73, 2.81, 31.03], [-9.29, 5.64, 31.02], [-10.79, 4.22, 29.62], [-8.24, 1.18, 29.4], [-11.47, 0.86, 29.52], [-13.0, 3.95, 29.51], [-9.57, 5.37, 27.99], [-9.76, 2.58, 28.24], [-8.37, 3.79, 27.7], [-10.94, 1.13, 27.64], [-12.36, 2.42, 27.42], [-12.12, 5.24, 26.81], [-0.28, 4.41, 44.3], [-13.42, 1.59, 44.3], [-0.66, 0.99, 44.49], [-2.4, 3.81, 44.5], [-14.56, 0.06, 43.0], [-15.11, 2.88, 43.0], [-13.51, 4.04, 42.63], [-0.19, 1.21, 42.63], [-1.79, 2.36, 42.23], [-1.26, 5.18, 42.23], [-0.29, 3.7, 40.72], [-2.77, 0.87, 40.72], [-15.64, 1.39, 40.75], [-14.03, 4.21, 40.75], [-1.27, 5.19, 39.25], [-1.78, 2.37, 39.24], [-0.2, 1.2, 38.87], [-13.5, 4.03, 38.87], [-15.09, 2.86, 38.49], [-14.58, 0.04, 38.49], [-0.11, 4.34, 37.0], [-13.58, 1.52, 37.0], [-0.73, 1.01, 37.0], [-2.33, 3.84, 37.0], [-14.58, 0.04, 35.51], [-15.09, 2.86, 35.51], [-13.5, 4.02, 35.14], [-0.2, 1.2, 35.14], [-1.78, 2.36, 34.76], [-1.27, 5.19, 34.76], [-0.28, 3.7, 33.27], [-2.78, 0.88, 33.27], [-15.63, 1.39, 33.27], [-14.03, 4.21, 33.27], [-1.28, 5.22, 31.85], [-1.77, 2.39, 31.72], [-0.17, 1.19, 31.4], [-13.51, 4.03, 31.39], [-15.09, 2.87, 30.99], [-14.55, 0.06, 31.04], [-0.13, 4.26, 29.37], [-13.62, 1.49, 29.45], [-0.66, 0.95, 29.55], [-2.42, 4.11, 29.55], [-14.67, 5.55, 27.91], [-14.98, 2.75, 27.98], [-13.47, 3.99, 27.63], [-0.23, 1.22, 27.67], [-1.69, 2.51, 27.66], [-1.32, 5.29, 27.23]], "largest_force_eV_per_A": 0.052}, "notes_on_the_results": {"warnings": ["The joined cell has rearranged, moving an atom of F in NaMgF₃ by 1.4 Å, and another search could end elsewhere.", "The crystals have begun to react or mix, and the values include that. These atoms have lost at least half of their shortest bonds to their own crystal, and are bonded to the other: 1 F of NaMgF₃ (from Mg to Zn)."]}, "run_times": ["structure search with the learned potential PET-MAD and D3 (230 atoms): 453 s on 16 vCPUs (AMD EPYC).", "r²SCAN+rVV10 potentials and edges of a bulk crystal in our DFT code, 2 runs (2 to 20 atoms): 5 s each on 16 vCPUs (AMD EPYC, Intel Xeon).", "HSE06 band edges of a bulk crystal in our DFT code, 2 runs (2 to 20 atoms): 6 to 13 s each on 16 vCPUs (AMD EPYC).", "r²SCAN+rVV10 relaxation of a slab in our DFT code, 5 runs (80 to 230 atoms): 140 to 2,117 s each on 16 vCPUs (Intel Xeon).", "r²SCAN+rVV10 single point of a slab in our DFT code, 5 runs (80 to 230 atoms): 121 to 1,017 s each on 16 vCPUs (Intel Xeon)."]}